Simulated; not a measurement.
{"property": "how strain changes a point defect's energies", "host": "zinc-blende GaAs", "formula": "GaAs", "defect": "a vacancy of As", "symbol": "v_As", "method": "Plane-wave PAW DFT, in a supercell of 256 sites with one k-point away from Γ, Gaussian smearing of 0.01 eV and no symmetry, at 0 K and without vibrations, dispersion or spin–orbit coupling. Each charge starts from its own lowest site, structure and spin, which a search of many sites, rebonded shapes and random moves had found in r²SCAN and HSE06, without strain and with an older build. Other low shapes or spins were tried again here, and any that came lower was taken. HSE06 relaxed the atoms to 0.005 eV/Å without strain, and to 0.01 at each strain of the series. DD-r²SCAN and r²SCAN each moved the atoms again, without strain. Each method has its own lattice and elastic constants, and its cutoff's middle is 390 eV in HSE06, 450 eV in DD-r²SCAN and 450 eV in r²SCAN. DD-r²SCAN is a dielectric-dependent global hybrid on r²SCAN, whose 8.6% of exact exchange is the inverse of r²SCAN's optical permittivity. G₀W₀ gives only the slope of the host's gap, on r²SCAN's orbitals and lattice and among 6×6×6 k-points, and warned that its gap or screening isn't converged. Each relaxed cell was searched for lower electronic states. A strained one starts from the unstrained structure and magnetic order, so another form may come lower under strain. Dipoles come from the stress less the perfect supercell's, averaged over the defect's own symmetry. Charged formation energies have Kumagai and Oba's correction, with r²SCAN's static permittivity and its slope in the strain. Their dipoles take the band edge's own slope, in place of the program's estimated offset.", "known_error": "Against measurements, and as a share of their mean size, HSE06 missed the volumes of 12 dopants in Si, Ge, GaAs and diamond by 20% on average, the pressure shifts of 16 levels in Si, Ge, GaAs and InP by 19%, and the traceless dipoles of 6 defects in Si and diamond by 26%, with every clear sign right. Most of those levels' shifts are largely the band's own. No other host was checked, and so no oxide or nitride.", "definitions": "Strain and stress are positive in tension. The conventional cell's a lies along x and its b in the plane of x and y, and tensors are listed as xx, yy, zz, yz, xz and xy. The elastic dipole is minus the formation energy's slope in the strain, with the atoms' chemical potentials fixed. The relaxation volume is that energy's slope in the pressure, where 1 Å³ is 6.24 meV/GPa. It's the crystal's change of volume at a fixed number of sites. An atom's listed neighbours are only its nearest, and may leave out bonds that are over about a tenth longer. So these volumes and the series leave out the new site that a vacancy's atom may take elsewhere, which its formation volume and enthalpy would include. A charged defect's values depend on where its electrons go, and have the Fermi level tied to the valence band's top unless they name the conduction band. Where a strain splits either edge, dipoles and slopes take its mean, while the series takes the highest valence state and the lowest conduction one. Under biaxial strain the crystal is a film on the named plane with a free face, and under uniaxial stress a bar along the named direction with free sides, both by linear elasticity. Slopes are for the printed orientation under each equivalent plane or direction. The series takes at each sign the one that lowers the energy most, as if the defect could turn. Each charge is oriented and turned by itself, so the difference of two charges' printed slopes needn't be a level's.", "notes": [], "host_crystal": {"space_group": "F-43m", "a_b_c_Å": {"HSE06": [5.684, 5.684, 5.684], "DD-r²SCAN": [5.658, 5.658, 5.658], "r²SCAN": [5.668, 5.668, 5.668]}, "volume_per_atom_Å3": {"HSE06": 22.95, "DD-r²SCAN": 22.64, "r²SCAN": 22.76}, "bulk_modulus_GPa": {"HSE06": 72, "DD-r²SCAN": 75, "r²SCAN": 72}, "elastic_constants_in_HSE06_GPa": {"C11": 117, "C12": 50, "C44": 60}, "band_gap_eV": {"HSE06": 1.28, "DD-r²SCAN": 1.4, "r²SCAN": 0.96}, "gap_under_pressure_meV_per_GPa": {"HSE06": 117.0, "DD-r²SCAN": 113.9, "r²SCAN": 110.7, "G₀W₀": 123.9}, "dipole_to_add_per_unit_charge_for_the_conduction_band_in_HSE06_eV": [8.4, 8.4, 8.4, 0.0, 0.0, 0.0]}, "states": [{"charge": 3, "net_spin_μB": 0, "structure_in_HSE06": {"point_group_within_0.04_Å": "-43m", "in_words": "A site of As, which in the perfect crystal has 4 neighbours at a mean 2.46 Å, is empty, with 4 Ga at 3.02 Å from its middle. The host's other largest moves are Ga by 0.56 Å, Ga by 0.55 Å, Ga by 0.55 Å and Ga by 0.55 Å.", "nearest_atoms_Å": ["Ga -1.74 1.74 -1.74", "Ga 1.74 1.74 1.74", "Ga -1.74 -1.74 1.74", "Ga 1.74 -1.74 -1.74"]}, "elastic_dipole_eV": {"HSE06": [11.9, 11.9, 11.9, 0.0, 0.0, 0.0], "DD-r²SCAN": [11.6, 11.6, 11.6, 0.0, 0.0, 0.0], "r²SCAN": [11.5, 11.5, 11.5, 0.0, 0.0, 0.0]}, "relaxation_volume_Å3": {"HSE06": 26.4, "DD-r²SCAN": 24.9, "r²SCAN": 25.5}, "relaxation_volume_with_the_Fermi_level_at_the_conduction_band_Å3": {"HSE06": 82.6, "DD-r²SCAN": 79.6, "r²SCAN": 78.7}, "slopes_of_the_formation_energy": {"meV_per_%_of_biaxial_strain": {"(0 0 1), (0 1 0), (1 0 0)": {"HSE06": -136, "DD-r²SCAN": -133, "r²SCAN": -132}}, "meV_per_%_of_strain_under_uniaxial_stress": {"[1 1 0], [1 -1 0], [1 0 -1], [0 1 1], [0 1 -1], [1 0 1]": {"HSE06": -67, "DD-r²SCAN": -65, "r²SCAN": -65}}}}, {"charge": 1, "net_spin_μB": 0, "structure_in_HSE06": {"point_group_within_0.04_Å": "mm2", "in_words": "A site of As, which in the perfect crystal has 4 neighbours at a mean 2.46 Å, is empty, with 2 Ga at 2.04 Å and 2 Ga at 2.87 Å from its middle. The host's other largest moves are Ga by 0.49 Å, Ga by 0.49 Å, Ga by 0.41 Å and Ga by 0.41 Å.", "nearest_atoms_Å": ["Ga -1.37 -1.07 1.07", "Ga -1.37 1.07 -1.07", "Ga 1.65 1.66 1.66", "Ga 1.65 -1.66 -1.66"]}, "elastic_dipole_eV": {"HSE06": [-0.4, -4.4, -4.4, 5.4, 0.0, 0.0], "DD-r²SCAN": [-0.8, -4.6, -4.6, 5.3, 0.0, 0.0], "r²SCAN": [-0.9, -4.5, -4.5, 5.1, 0.0, 0.0]}, "relaxation_volume_Å3": {"HSE06": -6.8, "DD-r²SCAN": -7.2, "r²SCAN": -7.3}, "relaxation_volume_with_the_Fermi_level_at_the_conduction_band_Å3": {"HSE06": 11.9, "DD-r²SCAN": 11.1, "r²SCAN": 10.4}, "slopes_of_the_formation_energy": {"meV_per_%_of_biaxial_strain": {"(0 0 1), (0 1 0)": {"HSE06": 11, "DD-r²SCAN": 15, "r²SCAN": 16}, "(1 0 0)": {"HSE06": 84, "DD-r²SCAN": 86, "r²SCAN": 82}}, "meV_per_%_of_strain_under_uniaxial_stress": {"[1 1 0], [1 -1 0], [1 0 -1], [1 0 1]": {"HSE06": 5, "DD-r²SCAN": 7, "r²SCAN": 8}, "[0 1 1]": {"HSE06": -14, "DD-r²SCAN": -12, "r²SCAN": -11}, "[0 1 -1]": {"HSE06": 96, "DD-r²SCAN": 97, "r²SCAN": 92}}}}, {"charge": -1, "net_spin_μB": 0, "structure_in_HSE06": {"point_group_within_0.04_Å": "-42m", "in_words": "A site of As, which in the perfect crystal has 4 neighbours at a mean 2.46 Å, is empty, with 4 Ga at 2.07 Å from its middle. The host's other largest moves are Ga by 0.62 Å, Ga by 0.62 Å, Ga by 0.62 Å and Ga by 0.62 Å.", "nearest_atoms_Å": ["Ga 0.99 -1.53 -0.99", "Ga -0.99 1.53 -0.99", "Ga -0.99 -1.53 0.99", "Ga 0.99 1.53 0.99"]}, "elastic_dipole_eV": {"HSE06": [-16.4, -2.0, -16.4, 0.0, 0.0, 0.0], "DD-r²SCAN": [-16.6, -1.8, -16.6, 0.0, 0.0, 0.0], "r²SCAN": [-16.2, -2.0, -16.2, 0.0, 0.0, 0.0]}, "relaxation_volume_Å3": {"HSE06": -25.7, "DD-r²SCAN": -25.0, "r²SCAN": -25.3}, "relaxation_volume_with_the_Fermi_level_at_the_conduction_band_Å3": {"HSE06": -44.5, "DD-r²SCAN": -43.3, "r²SCAN": -43.1}, "slopes_of_the_formation_energy": {"meV_per_%_of_biaxial_strain": {"(0 0 1), (1 0 0)": {"HSE06": 44, "DD-r²SCAN": 42, "r²SCAN": 44}, "(0 1 0)": {"HSE06": 311, "DD-r²SCAN": 317, "r²SCAN": 306}}, "meV_per_%_of_strain_under_uniaxial_stress": {"[1 1 0], [1 -1 0], [0 1 1], [0 1 -1]": {"HSE06": 22, "DD-r²SCAN": 21, "r²SCAN": 22}, "[1 0 -1], [1 0 1]": {"HSE06": 152, "DD-r²SCAN": 156, "r²SCAN": 150}}}}], "levels": [{"transition": "(+3/+1)", "notes": ["In r²SCAN it lies outside the gap."], "above_the_valence_band_eV": {"HSE06": 0.12, "DD-r²SCAN": 0.02, "r²SCAN": -0.17}, "growth_of_its_distance_from_the_valence_band_meV_per_GPa": {"HSE06": -104, "DD-r²SCAN": -100, "r²SCAN": -102}, "growth_of_its_distance_from_the_conduction_band_meV_per_GPa": {"HSE06": 221, "DD-r²SCAN": 214, "r²SCAN": 213}}, {"transition": "(+1/-1)", "above_the_valence_band_eV": {"HSE06": 0.8, "DD-r²SCAN": 0.76, "r²SCAN": 0.55}, "growth_of_its_distance_from_the_valence_band_meV_per_GPa": {"HSE06": -59, "DD-r²SCAN": -56, "r²SCAN": -56}, "growth_of_its_distance_from_the_conduction_band_meV_per_GPa": {"HSE06": 176, "DD-r²SCAN": 170, "r²SCAN": 167}}], "agreement_of_the_methods": "Each of the defect's volumes and slopes has 3 methods. Of the 20 that aren't close to zero, they agree on every sign, and their range is a median 4% of the largest size. They agree on the order of the charges' volumes.", "series_in_HSE06": {"hydrostatic_pressure": {"volume_change_%": [-1.5, 0.0, 1.5], "pressure_GPa": [1.12, 0.0, -1.04], "band_gap_eV": [1.413, 1.285, 1.158], "charge_+3": {"change_in_formation_energy_meV": [173, 0, -175], "the_same_at_the_conduction_band_meV": [558, 0, -555], "mean_distance_from_an_empty_site_of_As_to_its_neighbours_Å": [2.987, 3.018, 3.047]}, "charge_+1": {"change_in_formation_energy_meV": [-55, 0, 39], "the_same_at_the_conduction_band_meV": [73, 0, -88], "mean_distance_from_an_empty_site_of_As_to_its_neighbours_Å": [2.413, 2.455, 2.493]}, "charge_-1": {"change_in_formation_energy_meV": [-184, 0, 163], "mean_distance_from_an_empty_site_of_As_to_its_neighbours_Å": [2.046, 2.071, 2.097]}, "(+3/+1)_above_the_valence_band_eV": [0.006, 0.12, 0.227], "(+1/-1)_above_the_valence_band_eV": [0.739, 0.804, 0.866]}, "biaxial_strain_on_(0 0 1)_unless_another_is_named": {"strain_%": [-2.0, -1.0, 0.0, 1.0, 2.0], "stress_GPa": [-2.67, -1.29, 0.0, 1.2, 2.32], "volume_change_per_unit_strain": 1.15, "band_gap_eV": [1.392, 1.342, 1.285, 1.114, 0.947], "rise_of_the_valence_top_beyond_its_mean_slope_meV": [82, 39, 0, 72, 141], "what_spin–orbit_coupling_would_add_to_that_rise_meV": [1, 1, 0, -29, -48], "charge_+3": {"change_in_formation_energy_meV": [468, 240, 0, 70, 111], "the_same_at_the_conduction_band_meV": [790, 412, 0, -441, -902], "mean_distance_from_an_empty_site_of_As_to_its_neighbours_Å": [2.97, 2.993, 3.018, 3.042, 3.066]}, "charge_+1": {"plane": ["(1 0 0)", "(1 0 0)", null, "(0 0 1)", "(0 0 1)"], "change_in_formation_energy_meV": [-143, -59, 0, 72, 119], "the_same_at_the_conduction_band_meV": [-36, -2, 0, -99, -219], "mean_distance_from_an_empty_site_of_As_to_its_neighbours_Å": [2.42, 2.432, 2.455, 2.487, 2.526]}, "charge_-1": {"plane": ["(0 1 0)", "(0 1 0)", null, "(0 0 1)", "(0 0 1)"], "change_in_formation_energy_meV": [-774, -367, 0, -34, -76], "mean_distance_from_an_empty_site_of_As_to_its_neighbours_Å": [2.05, 2.058, 2.071, 2.095, 2.119]}, "(+3/+1)_above_the_valence_band_eV": [-0.185, -0.029, 0.12, 0.121, 0.124], "notes": ["At -2% and -1%, (+3/+1) lies in the valence band, so the charge +3 isn't stable in the gap there, though the supercell holds it."], "(+1/-1)_above_the_valence_band_eV": [0.488, 0.65, 0.804, 0.751, 0.706]}, "uniaxial_stress_along_[1 1 0]_unless_another_is_named": {"strain_%": [-1.0, 0.0, 1.0], "stress_GPa": [-1.25, 0.0, 1.19], "volume_change_per_unit_strain": 0.56, "band_gap_eV": [1.27, 1.285, 1.2], "rise_of_the_valence_top_beyond_its_mean_slope_meV": [59, 0, 34], "what_spin–orbit_coupling_would_add_to_that_rise_meV": [-24, 0, -7], "charge_+3": {"change_in_formation_energy_meV": [238, 0, 32], "the_same_at_the_conduction_band_meV": [194, 0, -222], "mean_distance_from_an_empty_site_of_As_to_its_neighbours_Å": [3.006, 3.018, 3.03]}, "charge_+1": {"direction": ["[0 1 -1]", null, "[0 1 1]"], "change_in_formation_energy_meV": [-44, 0, 14], "the_same_at_the_conduction_band_meV": [-58, 0, -70], "mean_distance_from_an_empty_site_of_As_to_its_neighbours_Å": [2.454, 2.455, 2.471]}, "charge_-1": {"direction": ["[1 0 -1]", null, "[1 1 0]"], "change_in_formation_energy_meV": [-219, 0, -18], "mean_distance_from_an_empty_site_of_As_to_its_neighbours_Å": [2.065, 2.071, 2.082]}, "(+3/+1)_above_the_valence_band_eV": [-0.021, 0.12, 0.112], "notes": ["At -1%, (+3/+1) lies in the valence band, so the charge +3 isn't stable in the gap there, though the supercell holds it."], "(+1/-1)_above_the_valence_band_eV": [0.716, 0.804, 0.787]}}, "run_times": ["r²SCAN relaxation and search for lower states of the perfect supercell, in the DFT code (256 atoms): 281 s on 32 vCPUs (AMD EPYC).", "r²SCAN relaxation, in the DFT code, 7 runs (255 atoms): 163 to 492 s each on 16 vCPUs (AMD EPYC).", "HSE06 relaxation and search for lower states of the perfect supercell, in the DFT code (256 atoms): 90 s on one H200.", "HSE06 relaxation and search for lower states, in the DFT code, 2 runs (255 atoms): 101 s each on one H100.", "HSE06 relaxations and searches for lower states under strain of the perfect supercell, in the DFT code, 8 runs (256 atoms): 166 to 315 s each on one H200.", "HSE06 relaxations and searches for lower states under strain, in the DFT code, 3 runs (255 atoms): 659 to 710 s each on one H200.", "HSE06 relaxation and search for lower states, in the DFT code (255 atoms): 92 s on one H200.", "DD-r²SCAN relaxation and search for lower states of the perfect supercell, in the DFT code (256 atoms): 122 s on one H200.", "DD-r²SCAN relaxation and search for lower states, in the DFT code, 3 runs (255 atoms): 127 to 147 s each on one H200.", "r²SCAN relaxation and search for lower states, in the DFT code, 3 runs (255 atoms): 272 to 357 s each on 32 vCPUs (AMD EPYC)."]}